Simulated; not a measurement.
{"material": "amorphous Si₇₉Mg₂₁ oxynitride with 20% N", "family": "silicate, aluminate and oxynitride glasses", "design": {"Al": 0, "Mg": 21, "Sr": 0, "La": 0, "Y": 0, "Sc": 0, "Ta": 0, "Ti": 0, "nitrogen": 20}, "nominal_atomic_percent": {"Si": 30.07, "Mg": 7.99, "O": 49.55, "N": 12.39}, "method": "One small cell of this glass, which a learned potential quenched from the melt. r²SCAN in the DFT code relaxed the atoms without spin, in a cell whose volume the potential had set, and HSE06 was run on the result. A gap lies between a cell's highest filled and lowest empty levels at Γ, so tail and defect states count. The formation energy is from the elements' crystals and O₂ and N₂ molecules, with no correction. The quench is many orders of magnitude faster than any real melt's, and the glass has no hydrogen or pores, so a deposited film may be denser or lighter. This composition may crystallise, unmix or lose nitrogen when it is really melted.", "check_against_measurements": "None of these values has been checked against measurements.", "atoms_in_the_cell": {"Mg": 7, "N": 10, "O": 40, "Si": 24}, "shows_crystalline_order": false, "formation_energy_ev_per_atom": -2.458, "r2scan_gap_ev": 3.72, "hse06_gap_ev": 4.642, "relaxation": {"converged": true, "steps": 5, "energy_change_ev": -0.094, "largest_force_left_ev_per_angstrom": 0.052}, "structure_from_the_learned_potential": {"cubic_cell_side_angstrom": 10.176, "positions_angstrom": {"Mg": [[3.917, 8.782, 8.548], [4.22, 1.248, 6.581], [0.935, 8.023, 8.777], [0.026, 3.015, 3.754], [0.17, 6.008, 6.077], [5.941, 0.507, 8.81], [2.69, 3.866, 5.954]], "N": [[6.75, 7.887, 1.909], [9.134, 6.729, 2.318], [6.536, 3.865, 3.964], [0.57, 0.743, 3.486], [5.816, 9.013, 4.376], [1.826, 5.79, 10.075], [9.18, 4.756, 4.542], [4.586, 9.547, 1.774], [2.206, 0.417, 6.023], [6.864, 4.853, 6.432]], "O": [[1.721, 2.745, 4.665], [4.29, 2.831, 5.414], [9.127, 0.522, 5.768], [3.514, 0.689, 3.788], [7.325, 3.126, 1.511], [0.426, 4.412, 2.23], [5.666, 8.735, 9.565], [7.422, 5.683, 0.491], [7.637, 8.717, 6.546], [7.203, 6.677, 4.44], [8.632, 8.055, 10.134], [6.012, 1.302, 3.232], [2.159, 0.622, 1.278], [4.833, 4.797, 7.766], [2.495, 3.488, 0.983], [5.386, 7.307, 6.634], [7.673, 0.484, 9.588], [9.878, 0.0, 0.829], [5.133, 4.299, 0.644], [5.725, 2.206, 7.58], [4.464, 6.93, 0.647], [3.907, 0.459, 9.345], [9.632, 9.481, 8.297], [10.174, 6.418, 8.061], [8.406, 9.232, 3.679], [2.423, 8.32, 10.069], [4.442, 1.908, 1.212], [2.391, 8.247, 7.413], [5.208, 9.794, 7.014], [7.043, 3.783, 9.073], [1.524, 4.708, 7.187], [4.415, 5.303, 5.175], [0.301, 4.002, 9.614], [1.055, 8.613, 2.502], [0.906, 6.349, 4.128], [0.213, 8.47, 6.06], [4.031, 3.889, 2.985], [2.628, 6.71, 2.285], [8.469, 1.867, 3.566], [2.491, 8.19, 4.708]], "Si": [[8.838, 9.657, 9.834], [2.839, 6.962, 0.665], [9.132, 9.353, 6.71], [9.857, 5.628, 3.21], [6.746, 4.232, 0.42], [2.067, 1.142, 4.511], [1.211, 4.408, 0.754], [4.03, 3.431, 1.434], [0.882, 10.113, 1.948], [6.181, 3.745, 7.706], [4.866, 3.898, 4.349], [1.81, 7.526, 3.399], [6.02, 8.734, 6.099], [9.143, 0.427, 4.122], [7.521, 5.046, 4.818], [1.894, 8.949, 6.058], [5.408, 8.277, 0.906], [5.354, 5.713, 6.496], [8.061, 7.039, 1.14], [3.704, 0.521, 0.775], [0.927, 5.208, 8.63], [7.134, 8.114, 3.558], [7.042, 2.528, 3.01], [4.962, 0.026, 3.338]]}}, "structure_relaxed_by_dft": {"cubic_cell_side_angstrom": 10.176, "positions_angstrom": {"Mg": [[3.925, 8.771, 8.568], [4.202, 1.247, 6.639], [0.925, 8.066, 8.78], [0.035, 3.005, 3.719], [0.192, 6.075, 6.107], [5.953, 0.512, 8.83], [2.671, 3.884, 5.946]], "N": [[6.752, 7.891, 1.891], [9.149, 6.748, 2.304], [6.538, 3.841, 3.982], [0.574, 0.73, 3.474], [5.807, 8.998, 4.365], [1.862, 5.791, 10.081], [9.193, 4.767, 4.54], [4.572, 9.547, 1.753], [2.198, 0.419, 6.033], [6.852, 4.835, 6.43]], "O": [[1.712, 2.735, 4.659], [4.269, 2.818, 5.462], [9.14, 0.519, 5.754], [3.51, 0.697, 3.792], [7.312, 3.116, 1.517], [0.43, 4.422, 2.227], [5.692, 8.755, 9.557], [7.425, 5.679, 0.512], [7.63, 8.733, 6.541], [7.2, 6.661, 4.431], [8.635, 8.049, 10.118], [6.004, 1.286, 3.227], [2.158, 0.63, 1.255], [4.808, 4.804, 7.743], [2.487, 3.468, 0.99], [5.382, 7.305, 6.624], [7.671, 0.511, 9.631], [9.89, 10.136, 0.808], [5.121, 4.316, 0.695], [5.697, 2.205, 7.618], [4.467, 6.96, 0.597], [3.905, 0.458, 9.325], [9.617, 9.488, 8.285], [0.02, 6.446, 8.095], [8.39, 9.222, 3.686], [2.403, 8.333, 10.067], [4.452, 1.903, 1.183], [2.403, 8.228, 7.408], [5.196, 9.788, 7.004], [7.008, 3.795, 9.088], [1.538, 4.746, 7.194], [4.427, 5.288, 5.159], [0.318, 4.025, 9.61], [1.095, 8.606, 2.481], [0.921, 6.355, 4.121], [0.212, 8.443, 6.064], [4.011, 3.807, 3.025], [2.673, 6.716, 2.286], [8.472, 1.863, 3.561], [2.501, 8.201, 4.709]], "Si": [[8.814, 9.654, 9.827], [2.85, 6.985, 0.658], [9.132, 9.351, 6.698], [9.859, 5.644, 3.206], [6.731, 4.239, 0.439], [2.061, 1.135, 4.515], [1.228, 4.427, 0.752], [4.024, 3.413, 1.459], [0.888, 10.1, 1.926], [6.145, 3.744, 7.724], [4.869, 3.856, 4.384], [1.84, 7.525, 3.397], [6.007, 8.739, 6.091], [9.139, 0.413, 4.114], [7.531, 5.023, 4.827], [1.906, 8.951, 6.065], [5.413, 8.289, 0.891], [5.36, 5.71, 6.481], [8.064, 7.045, 1.13], [3.699, 0.524, 0.747], [0.95, 5.239, 8.641], [7.115, 8.096, 3.543], [7.033, 2.511, 3.008], [4.941, 0.012, 3.32]]}}, "run_times": ["a learned potential's quench at 7 K/ps in LAMMPS, 4 melts to a run, 4 runs (402 atoms): 4,638 to 5,157 s each on 4 vCPUs (AMD EPYC).", "a learned potential's quench of 6 small cells in LAMMPS (79 atoms): 313 s on 4 vCPUs (AMD EPYC).", "r²SCAN relaxation, 6 runs (79 to 82 atoms): 26 to 75 s each on 16 vCPUs (AMD EPYC, Intel Xeon).", "r²SCAN single point, 6 runs (79 to 82 atoms): 7 to 19 s each on 16 vCPUs (AMD EPYC, Intel Xeon).", "HSE06 single point, 6 runs (79 to 82 atoms): 20 to 53 s each on 16 vCPUs (AMD EPYC, Intel Xeon)."]}